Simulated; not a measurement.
{"film": "amorphous In–Ga–Zn oxide (In:Ga:Zn = 5:1:3)", "defect": "one H in an oxygen vacancy", "series": "Single H atoms in oxygen vacancies in amorphous In–Ga–Zn oxide (In:Ga:Zn = 5:1:3), from site to site", "method": "Plane-wave PAW DFT in our DFT code, at the one k-point (¼, ¼, ¼) and at the film's own fixed lattice. r²SCAN found the structures, with the middle of a smooth cutoff at 330 eV in the searches and then at 540 eV. HSE06, DD-PBE0 and HISS are single points at those structures, at 510 eV. DD-PBE0 has 1/ε∞ = 0.255 of exact exchange, by the film's calculated ε∞, and HISS is a double range-separated hybrid. An even number of electrons was relaxed without spin, and then tested for a lower magnetic state in r²SCAN, but in the hybrids only at saddles with a narrow gap. \"HSE06, relaxed\" is no single point, but has each structure converged again in HSE06. At each charge DFT relaxed starting structures about the site, and for a full shell that stayed there a learned potential proposed more. The lowest form at the site was taken, which needn't be the lowest in the cell. Where hops were searched, it then settled, step by step, into any lower minimum that it reaches with its electrons kept, either over less than 0.2 eV or, if that minimum is no hop away, by a way no higher than its lowest hop. Values are for the settled form unless they say otherwise. Only forms with the H on metal were searched, and a hydroxyl beside trapped electrons may lie lower. Further electrons count as the defect's if a metal within 4.2 Å of the H has a good share of them, so their trap may be a new bond beside it. Some starts at −1 moved metals or an O by 1 to 3 Å to make room for one, and how fast such a form arises is unknown. The learned potential followed up only the first round of those starts, and only where that gave a new or lower form. A hop moves an O or H by over 1.5 Å to another site, or changes what an H is bonded to. It keeps any trapped electrons at every minimum and saddle on its way, and in r²SCAN has a barrier back of at least 0.15 eV. Its barrier is r²SCAN's highest saddle over the start, with no zero-point energy or correction for images. Where it has several, those within 0.1 eV of that one were tested too, and some lower ones, as where its prefactor is large. Its rate adds the waiting time over any of them that lengthens the wait by a quarter or more in some method. An untested one may still be the slowest. A rate is along that one way, and counts no time in any minimum but the start. A hop's end may fall further. A single hop may be undone, so these aren't the activation energies of diffusion. Climbing-image nudged elastic bands (NEBs) ran towards the likeliest neighbouring minima. A saddle was sought at each hump, and any that converged was relaxed down both sides, until saddles, or NEBs with no hump, joined the two ends, or a few rounds had run. The lowest hops found are given, with each sort of end in turn. Rates are from harmonic transition-state theory with quantum modes and no thermal expansion, times Skodje and Truhlar's tunnelling factor for a parabolic barrier. A prefactor is one saddle's rate divided by exp(−barrier/kT), so it includes the zero-point energy, which the barrier leaves out. Every method's rate has r²SCAN's prefactor, in which any other mode within 15 cm⁻¹ of zero counts as 15. The modes are the whole cell's, at the lower cutoff. Structures and charges are r²SCAN's. In, Ga and Zn count as bonded to O within 2.65, 2.35 and 2.5 Å, and to H within 2.45, 2.2 and 2.25. A bond to O is broken or made if it passes that by 0.15 Å on both sides. Coordinates are in Å from the O, the vacant site, the H or the middle of two H.", "film's_making": "The film is modelled by 6 cubic, periodic and stoichiometric cells of 168 atoms, with no surface and no hydrogen of their own. A learned potential cooled each from a melt, at 10 K/ps from 1,900 to 700 K, at no pressure. 2 more of this film's cells were dropped for beginning to crystallise. r²SCAN relaxed the cells to zero pressure, though a cube keeps a shear stress of about 1 GPa, and aged them: it put a vacancy (neutral, and +2) or a proton at each O, or a hydride beside each metal atom, relaxed, undid that and relaxed again, and kept any form that was over 0.04 eV lower with no O–O or metal–metal bond. A wider search can still find lower ones. A sputtered or ALD film isn't made so, and its structure may differ.", "known_errors": "At 34 sites r²SCAN's search was repeated with twice the effort and another seed. Of their 50 lowest barriers, 37 stayed within 0.05 eV. The rest moved by a median of 24%, and three several-fold, mostly as the defect began in another form. At the full cutoff and with opposite finite differences, 12 hops' r²SCAN prefactors moved by 0.08 of a decade (root mean square; 20%), but the harmonic approximation itself wasn't tested. Converged again in cells eight times as large, in r²SCAN at the lower cutoff, 61 barriers moved by 0.10 eV (root mean square; 12% of their mean), and most where the defect rearranges the film widely. Nine more had saddles whose filled level lay over r²SCAN's conduction edge or within 0.3 eV of it, and at least four of those ionised. Even with their electrons kept at the defect, the nine fell by 25% on average (17% in HSE06 at those structures), and two by over 75%. At the same structures, 31 r²SCAN barriers differed in VASP by 0.05 eV (root mean square; 6%). Against the RPA at the same structures, 36 barriers of defects with H were on average 12% lower in r²SCAN, and 7 to 8% in HSE06 and DD-PBE0, while HISS's scattered by 12%. For 24 of bare vacancies, the root mean square difference was 5% in HSE06 and DD-PBE0, 10% in r²SCAN and 14% in HISS.", "lab_check": "We found no measured barrier or rate that is known to be this defect's, so these values are unchecked. Models of films' anneals and transistors' drift that were built on like calculations have missed their tests against measurements.", "cell": {"atoms": "In40 Ga8 Zn24 O96", "side_Å": 12.97, "film's_density_g/cm³": 6.31}, "site": "cell 5, site 82 (In4), an O that was chosen at random, apart from its cell's others", "charges": [{"charge": "+1", "start": {"vacant_O_site_in_the_perfect_film": {"its_metals_(and_how_many_O_each_has)": "In at 2.11 Å (6 O), In at 2.16 Å (6 O), In at 2.17 Å (6 O), In at 2.21 Å (5 O)", "Bader_charge_e": -1.28, "electron's_potential_energy_over_the_mean_at_O_eV": -0.35}, "hydrogen_is": "H on metal", "hydrogen": [{"nearest_O_Å": 2.687, "its_metals": "In at 1.95 Å (5 O), In at 2.05 Å (5 O), In at 2.19 Å (5 O)", "Bader_charge_e": -0.48}]}, "search": "36 relaxations at neighbouring places, 21 NEBs and 27 saddles", "hops": [{"hop": "from H on metal to a hydroxyl", "saddles_on_the_way": 1, "H_moves_Å": [3.25], "film's_change": {"furthest_move": "O by 0.64 Å", "move_over_0.5_Å": "1 O and 1 In", "bonds_broken": "2 In–O", "bonds_made": "1 Zn–O"}, "saddle": {"its_unstable_mode_moves_most": "H", "hydrogen": [{"nearest_O_Å": 1.577, "its_metals": "In at 1.93 Å (4 O), In at 2.01 Å (5 O)", "Bader_charge_e": -0.19}], "atoms_within_3.5_Å_of_the_moving_H_xyz": "H 0.00 0.00 0.00; O 1.10 -0.40 1.06; In -1.58 -0.32 1.06; In 0.11 1.54 -1.28; O 2.13 0.79 -1.16; O -1.27 -2.40 0.37; Ga 2.73 -0.13 0.36; In -1.16 -1.94 -1.71; O -1.83 1.95 1.53; O 0.62 3.03 0.25; O 0.89 -1.84 -2.38; Zn 0.84 -1.00 2.86; O -1.02 -0.37 3.05", "imaginary_wavenumber_cm⁻¹": 1160}, "end": {"hydrogen_is": "a hydroxyl", "hydrogen": [{"nearest_O_Å": 0.987, "next_O_Å": 1.84, "between_those_O_Å": 2.79, "nearest_O's_metals": "Ga at 1.84 Å (4 O), Zn at 1.95 Å (4 O)", "Bader_charge_e": 0.62}], "trapped_electrons": {"of_the_highest_filled_level": "In with 4 O has 18% (and gains 0.62 e), In with 5 O has 14% (and gains 0.45 e)", "closest_of_those_metals": "In–In at 3.03 Å, against 3.64 in the perfect film"}}, "end_over_the_start_eV": {"r²SCAN": -0.75, "HSE06": -0.88, "DD-PBE0": -0.87, "HISS": -0.75, "HSE06, relaxed": -0.87}, "barrier_eV": {"r²SCAN": 1.14, "HSE06": 1.18, "DD-PBE0": 1.2, "HISS": 1.38, "HSE06, relaxed": 1.19}, "barrier's_range_across_methods": {"eV": 0.24, "percent_of_their_mean": 19}, "repeats": [{"method": "r²SCAN in VASP 6.6.1, with its usual PAW potentials (In_d, Ga_d, Zn, O and H), at 600 eV and at the same k-point and structures. Where a filled level lies within 0.5 eV of the conduction edge, the lower of a singlet and a triplet is taken. A charged cell's PBEsol start warns of BRMIX, as it begins from neutral atoms.", "barrier_eV": 1.14}], "zero-point_change_eV": -0.05, "rates": {"100 °C": {"prefactor_THz": 110.0, "log10_of_the_rate_per_second": {"r²SCAN": -1.3, "HSE06": -1.9, "DD-PBE0": -2.1, "HISS": -4.5, "HSE06, relaxed": -2.0}, "range_in_decades": 3.2, "H's_rate_over_D's": 2.7}, "250 °C": {"prefactor_THz": 58.0, "log10_of_the_rate_per_second": {"r²SCAN": 2.8, "HSE06": 2.4, "DD-PBE0": 2.2, "HISS": 0.5, "HSE06, relaxed": 2.3}, "range_in_decades": 2.3, "H's_rate_over_D's": 1.8}, "400 °C": {"prefactor_THz": 45.0, "log10_of_the_rate_per_second": {"r²SCAN": 5.1, "HSE06": 4.8, "DD-PBE0": 4.7, "HISS": 3.3, "HSE06, relaxed": 4.7}, "range_in_decades": 1.8, "H's_rate_over_D's": 1.6}}}, {"hop": "from H on metal to a hydroxyl", "saddles_on_the_way": 1, "H_moves_Å": [2.27], "film's_change": {"furthest_move": "In by 1.25 Å", "move_over_0.5_Å": "2 In and 1 Ga", "bonds_broken": "5 In–O", "bonds_made": "1 In–O and 1 Zn–O"}, "saddle": {"its_unstable_mode_moves_most": "H", "hydrogen": [{"nearest_O_Å": 1.563, "its_metals": "In at 1.89 Å (4 O), In at 2.17 Å (5 O)", "Bader_charge_e": -0.14}], "atoms_within_3.5_Å_of_the_moving_H_xyz": "H 0.00 0.00 0.00; O 0.49 0.43 -1.42; In 0.87 1.16 1.22; In -0.46 -2.07 0.46; Zn 2.11 -0.75 -1.48; O 1.63 -2.21 -0.22; Zn -0.75 -0.64 -2.58; O -1.13 2.48 0.70; O -0.74 -2.39 -1.59; O 2.85 0.39 1.04; O 1.51 2.78 -0.19; In -2.36 1.95 -0.91; O -2.26 0.53 -2.33; In 0.65 2.49 -2.11", "imaginary_wavenumber_cm⁻¹": 1197}, "end": {"hydrogen_is": "a hydroxyl", "hydrogen": [{"nearest_O_Å": 0.968, "next_O_Å": 2.73, "between_those_O_Å": 2.9, "nearest_O's_metals": "Zn at 2.06 Å (4 O), Zn at 2.10 Å (4 O), In at 2.29 Å (5 O)", "Bader_charge_e": 0.53}], "trapped_electrons": {"of_the_highest_filled_level": "In with 3 O has 16% (and gains 0.67 e), In with 4 O has 12% (and gains 0.51 e)", "closest_of_those_metals": "In–In at 2.77 Å, against 3.64 in the perfect film"}}, "end_over_the_start_eV": {"r²SCAN": -0.24, "HSE06": -0.42, "DD-PBE0": -0.41, "HISS": -0.38, "HSE06, relaxed": -0.42}, "barrier_eV": {"r²SCAN": 1.37, "HSE06": 1.45, "DD-PBE0": 1.47, "HISS": 1.7, "HSE06, relaxed": 1.46}, "barrier's_range_across_methods": {"eV": 0.33, "percent_of_their_mean": 22}, "zero-point_change_eV": -0.07, "rates": {"100 °C": {"prefactor_THz": 1100.0, "log10_of_the_rate_per_second": {"r²SCAN": -3.5, "HSE06": -4.6, "DD-PBE0": -4.8, "HISS": -7.9, "HSE06, relaxed": -4.7}, "range_in_decades": 4.4, "H's_rate_over_D's": 2.9}, "250 °C": {"prefactor_THz": 460.0, "log10_of_the_rate_per_second": {"r²SCAN": 1.5, "HSE06": 0.7, "DD-PBE0": 0.5, "HISS": -1.7, "HSE06, relaxed": 0.6}, "range_in_decades": 3.2, "H's_rate_over_D's": 1.9}, "400 °C": {"prefactor_THz": 340.0, "log10_of_the_rate_per_second": {"r²SCAN": 4.3, "HSE06": 3.7, "DD-PBE0": 3.5, "HISS": 1.8, "HSE06, relaxed": 3.6}, "range_in_decades": 2.5, "H's_rate_over_D's": 1.6}}}, {"hop": "H moves among the metals", "saddles_on_the_way": 1, "H_moves_Å": [3.59], "film's_change": {"furthest_move": "O by 1.18 Å", "move_over_0.5_Å": "2 O and 1 In", "bonds_broken": "2 In–O and 1 Zn–O", "bonds_made": "2 In–O and 1 Zn–O"}, "saddle": {"its_unstable_mode_moves_most": "H", "hydrogen": [{"nearest_O_Å": 2.276, "its_metals": "In at 1.81 Å (4 O)", "Bader_charge_e": -0.36}], "atoms_within_3.5_Å_of_the_moving_H_xyz": "H 0.00 0.00 0.00; In 0.63 1.66 -0.34; O 0.17 -2.07 0.93; Zn -1.76 1.15 1.19; O 2.04 0.86 1.14; O -1.42 2.07 -0.53; O -0.94 0.08 -2.51; In 2.19 -1.32 0.84; Ga -1.25 -1.71 -2.35; O -0.37 1.82 2.58; O 1.71 1.75 -2.16; In -1.11 -1.90 2.47; O 0.13 -2.80 -1.84; O -2.44 -0.26 2.34", "imaginary_wavenumber_cm⁻¹": 338}, "end": {"hydrogen_is": "H on metal", "hydrogen": [{"nearest_O_Å": 2.63, "its_metals": "Zn at 1.60 Å (3 O), In at 1.99 Å (4 O)", "Bader_charge_e": -0.37}]}, "end_over_the_start_eV": {"r²SCAN": 1.92, "HSE06": 1.98, "DD-PBE0": 1.98, "HISS": 2.04, "HSE06, relaxed": 1.99}, "barrier_eV": {"r²SCAN": 2.15, "HSE06": 2.18, "DD-PBE0": 2.19, "HISS": 2.31, "HSE06, relaxed": 2.19}, "barrier's_range_across_methods": {"eV": 0.16, "percent_of_their_mean": 7}, "zero-point_change_eV": -0.02, "rates": {"100 °C": {"prefactor_THz": 18.0, "log10_of_the_rate_per_second": {"r²SCAN": -15.8, "HSE06": -16.2, "DD-PBE0": -16.4, "HISS": -18.0, "HSE06, relaxed": -16.3}, "range_in_decades": 2.1, "H's_rate_over_D's": 1.3}, "250 °C": {"prefactor_THz": 18.0, "log10_of_the_rate_per_second": {"r²SCAN": -7.5, "HSE06": -7.8, "DD-PBE0": -7.9, "HISS": -9.0, "HSE06, relaxed": -7.9}, "range_in_decades": 1.5, "H's_rate_over_D's": 1.3}, "400 °C": {"prefactor_THz": 18.0, "log10_of_the_rate_per_second": {"r²SCAN": -2.9, "HSE06": -3.1, "DD-PBE0": -3.2, "HISS": -4.0, "HSE06, relaxed": -3.1}, "range_in_decades": 1.2, "H's_rate_over_D's": 1.3}}}]}], "note_on_the_runs": "A run of rough relaxations has up to four, with the time of all and the steps of the longest.", "run_times": ["rough r²SCAN relaxations of a search, in our DFT code, 9 runs (168 atoms): 470 to 621 s each on 8 vCPUs (AMD EPYC).", "rough r²SCAN bands, with their saddles and descents, in our DFT code, 21 runs (168 atoms): 131 to 2,614 s each on 8 vCPUs (AMD EPYC, Intel Xeon).", "r²SCAN saddle search and single point, in our DFT code, 3 runs (168 atoms): 326 to 393 s each on 8 vCPUs (AMD EPYC).", "single points in HSE06, DD-PBE0, HISS, with the search for lower states, in our DFT code, 6 runs (168 atoms): 38 to 50 s each on one H200.", "HSE06 saddle search and single point, in our DFT code, 3 runs (168 atoms): 26 to 44 s each on one H200.", "r²SCAN relaxation and single point, in our DFT code, 3 runs (168 atoms): 223 to 271 s each on 8 vCPUs (AMD EPYC).", "HSE06 relaxation and single point, in our DFT code, 3 runs (168 atoms): 22 to 43 s each on one H200.", "the whole cell's rough r²SCAN force constants, by finite differences, in our DFT code, 4 runs (168 atoms): 180 to 203 s each on one H200."]}